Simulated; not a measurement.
{"series": "Adsorption of the monoaminosilanes on bare β-Si₃N₄(0001)", "what_changes": "the amino group", "about": "These values are gathered from the members' own records, and the series may have further members that aren't given here. A pair of members is compared in the methods that have both. The methods disagree on it if two put it in opposite orders, each by more than any stated margin, and it's otherwise too close to tell if one is within that margin. Signs are counted likewise. A percentage is null where the mean size is within the margin. Agreement between methods doesn't show that they're right.", "quantities": [{"quantity": "adsorption energy, in eV", "methods_and_checks": ["Plane-wave PAW DFT, with one adsorbate in a periodic slab's cell. A learned potential proposed the poses, r²SCAN+rVV10 relaxed the best, and the other functionals took its lowest structure, which they relaxed again on metals and left as it was elsewhere, so another form may be lower in them. Each value is for the lowest structure found in which the adsorbate stays whole, counted from the clean slab and the free adsorbate, and is negative for binding. A member that reacted in every start, or in effect in its lowest structure, is missing. Reactions weren't searched for and no barrier was calculated, so a member with no remark on a lower product may be only metastable too. Members can also differ in their cell, as each one's coverage shows, and unlike surfaces in their slab's thickness and in how fully they're ended."], "members": [{"member": "SiH3(NMe2)", "note": "0.7 per nm²; N bonded to the surface's Si at 1.91 Å; counted from a metastable form of the clean slab; the search also met a lower product of a reaction, at -5.63 eV in r²SCAN+rVV10; its class is unchecked against measurements", "r²SCAN+rVV10": -2.26, "rev-vdW-DF2": -2.08, "RPBE-D3": -1.93, "HSE06-D3": -2.4, "ωB97M-V": -2.38}, {"member": "SiH3(NiPr2)", "note": "0.7 per nm²; H bonded to the surface's Si at 1.64 Å; counted from a metastable form of the clean slab; the search also met a lower product of a reaction, at -7.48 eV in r²SCAN+rVV10; its class is unchecked against measurements", "r²SCAN+rVV10": -1.79, "rev-vdW-DF2": -1.52, "RPBE-D3": -1.41, "HSE06-D3": -1.99, "ωB97M-V": -1.79}, {"member": "SiH3(NSi2H6)", "note": "0.7 per nm²; H bonded to the surface's Si at 1.65 Å; counted from a metastable form of the clean slab; the search also met a lower product of a reaction, at -8.39 eV in r²SCAN+rVV10; its class is unchecked against measurements", "r²SCAN+rVV10": -2.67, "rev-vdW-DF2": -2.41, "RPBE-D3": -2.3, "HSE06-D3": -2.94, "ωB97M-V": -2.56}], "agreement": {"margin": 0.05, "all methods": {"on_each_member's_sign": {"agree": 3, "disagree": 0}, "on_each_pair's_order": {"agree": 3, "disagree": 0}}, "rev-vdW-DF2 against r²SCAN+rVV10": {"on_each_member's_sign": {"agree": 3, "disagree": 0}, "on_each_pair's_order": {"agree": 3, "disagree": 0}, "mean_difference": 0.237, "mean_absolute_difference_as_percent_of_the_mean_size": 10.6, "mean_absolute_difference_in_changes_between_members_as_percent_of_their_mean_size": 10.2}, "RPBE-D3 against r²SCAN+rVV10": {"on_each_member's_sign": {"agree": 3, "disagree": 0}, "on_each_pair's_order": {"agree": 3, "disagree": 0}, "mean_difference": 0.36, "mean_absolute_difference_as_percent_of_the_mean_size": 16.1, "mean_absolute_difference_in_changes_between_members_as_percent_of_their_mean_size": 5.7}, "HSE06-D3 against r²SCAN+rVV10": {"on_each_member's_sign": {"agree": 3, "disagree": 0}, "on_each_pair's_order": {"agree": 3, "disagree": 0}, "mean_difference": -0.203, "mean_absolute_difference_as_percent_of_the_mean_size": 9.1, "mean_absolute_difference_in_changes_between_members_as_percent_of_their_mean_size": 14.8}, "ωB97M-V against r²SCAN+rVV10": {"on_each_member's_sign": {"agree": 3, "disagree": 0}, "on_each_pair's_order": {"agree": 3, "disagree": 0}, "mean_difference": -0.00333, "mean_absolute_difference_as_percent_of_the_mean_size": 3.4, "mean_absolute_difference_in_changes_between_members_as_percent_of_their_mean_size": 26.1}}}]}